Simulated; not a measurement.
{"series": "Reactions of Ru(cod)(CO)2 in the gas: oxidative addition", "what_changes": "the other molecule", "about": "These values are gathered from the members' own records, and the series may have further members that aren't given here. A pair of members is compared in the methods that have both. The methods disagree on it if two put it in opposite orders, each by more than any stated margin, and it's otherwise too close to tell if one is within that margin. Signs are counted likewise. A percentage is null where the mean size is within the margin. Agreement between methods doesn't show that they're right.", "quantities": [{"quantity": "the reaction's enthalpy at 298 K, in kJ/mol", "methods_and_checks": ["Single points in def2-TZVPD in PySCF, on ωB97X-D3(BJ) structures (or in a few cases ωB97X-V's) that the learned potential OrbMol-v2 proposed, with harmonic thermal terms. Each is one reaction of free molecules in the gas, which was listed by rule, and the pair may react faster in another way. Against measurements on small molecules, ωB97M-V missed three of our five marks. Its reaction enthalpies are off by 7 kJ/mol on average (8%) in 27 cases with no transition metal, which passed, and by 20 (24%) in 14 with one, which missed. Its 16 rates of abstraction are off threefold on average, which passed. Its 12 other rates are off twentyfold, and their changes between like cases by 106%, which missed. The worst are its only two of transition metals: Ti(NMe2)4 with NH3 is ten million times too slow, for no known reason, and Fe(CO)4 with H2, which changes spin, 20,000 times too fast. Its 20 activation energies are off by 7 kJ/mol (42%), which missed. In that order CCSD(T), which lacks that Ti case, is off by 6%, 16%, elevenfold, eightfold and 21%. Four more cases have no calculated rate. Nearly all the rates are of silanes and germanes, and none is of Mo, W, Ru, Rh or Ir, nor of an exchange between centres, a silylation, an addition to an oxo or a transfer of O."], "members": [{"member": "Ru(cod)(CO)2 + CH3CH2I → Ru(C2H5)(cod)I(CO)2 (cod is 1,5-cyclooctadiene, C8H12)", "note": "Its own record has doubts.", "ωB97M-V": -153.1, "PW6B95-D3(BJ)": -136.5, "PBE0-D3(BJ)": -133.0, "r²SCAN-D4": -127.4}, {"member": "Ru(cod)(CO)2 + CH3OH → RuH(CH3O)(cod)(CO)2 (cod is 1,5-cyclooctadiene, C8H12)", "note": "Its own record has doubts.", "ωB97M-V": -45.5, "PW6B95-D3(BJ)": -25.4, "PBE0-D3(BJ)": -19.5, "r²SCAN-D4": -36.3}, {"member": "Ru(cod)(CO)2 + CH4 → RuH(CH3)(cod)(CO)2 (cod is 1,5-cyclooctadiene, C8H12)", "note": "Its own record has doubts.", "ωB97M-V": -14.4, "PW6B95-D3(BJ)": 12.4, "PBE0-D3(BJ)": 4.1, "r²SCAN-D4": 8.1}, {"member": "Ru(cod)(CO)2 + H2 → RuH2(cod)(CO)2 (cod is 1,5-cyclooctadiene, C8H12)", "note": "Its own record has doubts.", "ωB97M-V": -100.4, "PW6B95-D3(BJ)": -72.4, "PBE0-D3(BJ)": -84.1, "r²SCAN-D4": -77.0}, {"member": "Ru(cod)(CO)2 + H2O → RuH(cod)(OH)(CO)2 (cod is 1,5-cyclooctadiene, C8H12)", "note": "Its own record has doubts.", "ωB97M-V": -36.4, "PW6B95-D3(BJ)": -16.9, "PBE0-D3(BJ)": -10.3, "r²SCAN-D4": -26.4}, {"member": "Ru(cod)(CO)2 + HCl → RuH(cod)Cl(CO)2 (cod is 1,5-cyclooctadiene, C8H12)", "ωB97M-V": -153.5, "PW6B95-D3(BJ)": -131.1, "PBE0-D3(BJ)": -129.7, "r²SCAN-D4": -129.1}, {"member": "Ru(cod)(CO)2 + N2H4 → Ru(NH2)2(cod)(CO)2 (cod is 1,5-cyclooctadiene, C8H12)", "note": "Its own record has doubts.", "ωB97M-V": -113.6, "PW6B95-D3(BJ)": -95.8, "PBE0-D3(BJ)": -89.3, "r²SCAN-D4": -113.4}, {"member": "Ru(cod)(CO)2 + NH3 → RuH(NH2)(cod)(CO)2 (cod is 1,5-cyclooctadiene, C8H12)", "note": "Its own record has doubts.", "ωB97M-V": -10.5, "PW6B95-D3(BJ)": 13.8, "PBE0-D3(BJ)": 10.3, "r²SCAN-D4": 6.0}, {"member": "Ru(cod)(CO)2 + Si2H6 → Ru(SiH3)2(cod)(CO)2 (cod is 1,5-cyclooctadiene, C8H12)", "note": "Its own record has doubts.", "ωB97M-V": -185.4, "PW6B95-D3(BJ)": -162.2, "PBE0-D3(BJ)": -164.0, "r²SCAN-D4": -145.5}, {"member": "Ru(cod)(CO)2 + SiH2Cl2 → Ru(SiH2Cl)(cod)Cl(CO)2 (cod is 1,5-cyclooctadiene, C8H12)", "note": "Its own record has doubts.", "ωB97M-V": -118.3, "PW6B95-D3(BJ)": -102.6, "PBE0-D3(BJ)": -99.5, "r²SCAN-D4": -88.8}, {"member": "Ru(cod)(CO)2 + SiH2Cl2 → RuH(SiHCl2)(cod)(CO)2 (cod is 1,5-cyclooctadiene, C8H12)", "note": "Its own record has doubts.", "ωB97M-V": -170.9, "PW6B95-D3(BJ)": -145.1, "PBE0-D3(BJ)": -155.4, "r²SCAN-D4": -141.3}, {"member": "Ru(cod)(CO)2 + SiH4 → RuH(SiH3)(cod)(CO)2 (cod is 1,5-cyclooctadiene, C8H12)", "note": "Its own record has doubts.", "ωB97M-V": -135.8, "PW6B95-D3(BJ)": -112.9, "PBE0-D3(BJ)": -123.7, "r²SCAN-D4": -110.0}], "agreement": {"margin": 4.0, "all methods": {"on_each_member's_sign": {"agree": 10, "disagree": 2}, "on_each_pair's_order": {"agree": 62, "disagree": 1, "too_close_to_tell": 3}}, "PW6B95-D3(BJ) against ωB97M-V": {"on_each_member's_sign": {"agree": 10, "disagree": 2}, "on_each_pair's_order": {"agree": 64, "disagree": 0, "too_close_to_tell": 2}, "mean_difference": 21.9, "mean_absolute_difference_as_percent_of_the_mean_size": 21.3, "mean_absolute_difference_in_changes_between_members_as_percent_of_their_mean_size": 6.6}, "PBE0-D3(BJ) against ωB97M-V": {"on_each_member's_sign": {"agree": 10, "disagree": 2}, "on_each_pair's_order": {"agree": 64, "disagree": 0, "too_close_to_tell": 2}, "mean_difference": 20.3, "mean_absolute_difference_as_percent_of_the_mean_size": 19.7, "mean_absolute_difference_in_changes_between_members_as_percent_of_their_mean_size": 7.1}, "r²SCAN-D4 against ωB97M-V": {"on_each_member's_sign": {"agree": 10, "disagree": 2}, "on_each_pair's_order": {"agree": 62, "disagree": 1, "too_close_to_tell": 3}, "mean_difference": 21.4, "mean_absolute_difference_as_percent_of_the_mean_size": 20.7, "mean_absolute_difference_in_changes_between_members_as_percent_of_their_mean_size": 17.0}}}, {"quantity": "the enthalpy of the fastest path's highest saddle over the free reactants at 298 K, in kJ/mol", "methods_and_checks": ["Single points in def2-TZVPD in PySCF, on ωB97X-D3(BJ) structures (or in a few cases ωB97X-V's) that the learned potential OrbMol-v2 proposed, with harmonic thermal terms. Each is one reaction of free molecules in the gas, which was listed by rule, and the pair may react faster in another way. Against measurements on small molecules, ωB97M-V missed three of our five marks. Its reaction enthalpies are off by 7 kJ/mol on average (8%) in 27 cases with no transition metal, which passed, and by 20 (24%) in 14 with one, which missed. Its 16 rates of abstraction are off threefold on average, which passed. Its 12 other rates are off twentyfold, and their changes between like cases by 106%, which missed. The worst are its only two of transition metals: Ti(NMe2)4 with NH3 is ten million times too slow, for no known reason, and Fe(CO)4 with H2, which changes spin, 20,000 times too fast. Its 20 activation energies are off by 7 kJ/mol (42%), which missed. In that order CCSD(T), which lacks that Ti case, is off by 6%, 16%, elevenfold, eightfold and 21%. Four more cases have no calculated rate. Nearly all the rates are of silanes and germanes, and none is of Mo, W, Ru, Rh or Ir, nor of an exchange between centres, a silylation, an addition to an oxo or a transfer of O."], "members": [{"member": "Ru(cod)(CO)2 + CH3CH2I → Ru(C2H5)(cod)I(CO)2 (cod is 1,5-cyclooctadiene, C8H12)", "note": "Its own record has doubts.", "ωB97M-V": 60.9, "PW6B95-D3(BJ)": 57.0, "PBE0-D3(BJ)": 57.7, "r²SCAN-D4": 56.4}, {"member": "Ru(cod)(CO)2 + CH3OH → RuH(CH3O)(cod)(CO)2 (cod is 1,5-cyclooctadiene, C8H12)", "note": "Its own record has doubts.", "ωB97M-V": 56.9, "PW6B95-D3(BJ)": 76.7, "PBE0-D3(BJ)": 68.9, "r²SCAN-D4": 56.6}, {"member": "Ru(cod)(CO)2 + CH4 → RuH(CH3)(cod)(CO)2 (cod is 1,5-cyclooctadiene, C8H12)", "note": "Its own record has doubts.", "ωB97M-V": 51.4, "PW6B95-D3(BJ)": 75.8, "PBE0-D3(BJ)": 60.9, "r²SCAN-D4": 66.8}, {"member": "Ru(cod)(CO)2 + H2 → RuH2(cod)(CO)2 (cod is 1,5-cyclooctadiene, C8H12)", "note": "Its own record has doubts.", "ωB97M-V": -67.7, "PW6B95-D3(BJ)": -42.0, "PBE0-D3(BJ)": -58.3, "r²SCAN-D4": -49.5}, {"member": "Ru(cod)(CO)2 + H2O → RuH(cod)(OH)(CO)2 (cod is 1,5-cyclooctadiene, C8H12)", "note": "Its own record has doubts.", "ωB97M-V": 69.9, "PW6B95-D3(BJ)": 89.0, "PBE0-D3(BJ)": 81.9, "r²SCAN-D4": 71.7}, {"member": "Ru(cod)(CO)2 + NH3 → RuH(NH2)(cod)(CO)2 (cod is 1,5-cyclooctadiene, C8H12)", "note": "Its own record has doubts.", "ωB97M-V": 72.1, "PW6B95-D3(BJ)": 92.6, "PBE0-D3(BJ)": 80.9, "r²SCAN-D4": 79.4}, {"member": "Ru(cod)(CO)2 + SiH2Cl2 → Ru(SiH2Cl)(cod)Cl(CO)2 (cod is 1,5-cyclooctadiene, C8H12)", "note": "Its own record has doubts.", "ωB97M-V": -21.9, "PW6B95-D3(BJ)": -14.0, "PBE0-D3(BJ)": -12.2, "r²SCAN-D4": 1.4}, {"member": "Ru(cod)(CO)2 + SiH2Cl2 → RuH(SiHCl2)(cod)(CO)2 (cod is 1,5-cyclooctadiene, C8H12)", "note": "Its own record has doubts.", "ωB97M-V": -22.9, "PW6B95-D3(BJ)": -23.5, "PBE0-D3(BJ)": -22.1, "r²SCAN-D4": -20.2}], "agreement": {"margin": 4.0, "all methods": {"on_each_member's_sign": {"agree": 7, "disagree": 0, "too_close_to_tell": 1}, "on_each_pair's_order": {"agree": 23, "disagree": 2, "too_close_to_tell": 3}}, "PW6B95-D3(BJ) against ωB97M-V": {"on_each_member's_sign": {"agree": 8, "disagree": 0}, "on_each_pair's_order": {"agree": 23, "disagree": 1, "too_close_to_tell": 4}, "mean_difference": 14.1, "mean_absolute_difference_as_percent_of_the_mean_size": 28.8, "mean_absolute_difference_in_changes_between_members_as_percent_of_their_mean_size": 21.9}, "PBE0-D3(BJ) against ωB97M-V": {"on_each_member's_sign": {"agree": 8, "disagree": 0}, "on_each_pair's_order": {"agree": 24, "disagree": 0, "too_close_to_tell": 4}, "mean_difference": 7.38, "mean_absolute_difference_as_percent_of_the_mean_size": 15.4, "mean_absolute_difference_in_changes_between_members_as_percent_of_their_mean_size": 9.7}, "r²SCAN-D4 against ωB97M-V": {"on_each_member's_sign": {"agree": 7, "disagree": 0, "too_close_to_tell": 1}, "on_each_pair's_order": {"agree": 23, "disagree": 2, "too_close_to_tell": 3}, "mean_difference": 7.99, "mean_absolute_difference_as_percent_of_the_mean_size": 17.3, "mean_absolute_difference_in_changes_between_members_as_percent_of_their_mean_size": 19.6}}}]}